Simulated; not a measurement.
{"formula": "CaCu4Si2", "space_group": "I4/mcm", "property": "Bader charges", "method": {"name": "r²SCAN, with Bader's analysis of the density", "program": "our DFT code", "known_error": "In our tests on over 100 crystals, our DFT code's and VASP's mean charges of an element differed by 0.01 e in the median, and by about 0.3 e at most, in perchlorates, where our DFT code's match a calculation with all the electrons."}, "notes": ["A Bader charge is not an oxidation state: in a salt it's usually smaller, and in an alloy it also counts how the atoms share the space.", "Our own script averages the atoms' charges, and gives any maximum of the density on a bond between two like atoms of a non-metal or metalloid to those atoms.", "Electrons between the atoms, as in an electride, count as an atom's unless the density has a maximum there."], "values": {"mean_charges_e": {"Ca": 1.38, "Cu": -0.23, "Si": -0.23}, "mean_basin_volumes_Å3": {"Ca": 13.6, "Cu": 13.3, "Si": 17.7}}, "structure": {"cell": {"a": 7.544, "c": 7.177}, "sites": [["Ca", "4a", 0, 0, 0.25], ["Cu", "16l", 0.1448, 0.6448, 0.1643], ["Si", "8h", 0.3473, 0.8473, 0]], "relaxed_in": "r²SCAN", "starting_structure": "a guess, made by putting other elements into a known structure and scaling its cell"}, "ground_state": {"method": "r²SCAN", "program": "our DFT code", "energy_above_hull_meV_per_atom": 36, "magnetic_order": "none"}, "run_times": {"this_property": ["Our DFT code, r²SCAN single point with Bader charges (14 atoms, 8×8×8 k-mesh): 62 s on 4 vCPUs (Intel Xeon)."]}}